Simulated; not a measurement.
{"formula": "SrNiGa3", "space_group": "Cmcm", "property": "orbital make-up of the electronic states", "method": {"name": "r²SCAN, with Löwdin's projections of the states", "program": "our DFT code", "known_error": "In our tests on 61 crystals, our DFT code and VASP agreed within 0.05 eV on a centre and 1 point on a share nine times in ten, but another choice of orbitals often changes a share by 10 to 60% of itself, and typically moves a centre by 0.1 eV, or by 0.3 for an early metal's d and 0.7 for a metal's p."}, "notes": ["Our DFT code projects the states on free atoms' orbitals, made orthogonal by Löwdin's method, and our own script averages over energy, so counts and shares are approximate.", "A shell's centre is the mean energy of the middle 80% of its filled states, over all its element's atoms, and its marks are the means around their 10% and 90% points. Its count includes its share of the bonds, so a formally empty shell has one too.", "Energies are from the Fermi level, and states are counted down to −12 eV, or −17 for Ga 4s and Ga 4p. A shell may have gaps between its marks, so its centre is a mean and needn't be a level. Weight in a distant band can pull a mark far out, and the centre too.", "Densities of states are of both spins, and are converged to about 5%, except beside narrow peaks and in dips. Those at the Fermi level are averaged over about 0.1 eV, so beside a steep edge they take in its tail.", "The rest of the states lies in shells that aren't named, such as most elements' outer s, or in no orbital, as between the atoms. Most metals' empty p shells aren't projected on, so their neighbours' counts and shares take in part of that weight.", "The empty d shell of Sr is projected on for the shares, and not for the counts.", "The d shell of Sr is wide enough to take in part of the neighbours' states, so its weight at the Fermi level can be too high."], "structure": {"cell": {"a": 6.253, "b": 10.17, "c": 5.953}, "sites": [["Sr", "4c", 0, 0.241, 0.25], ["Ni", "4c", 0, 0.8988, 0.25], ["Ga", "4c", 0, 0.6621, 0.25], ["Ga", "8e", 0.2614, 0, 0]], "relaxed_in": "r²SCAN", "starting_structure": "a guess, made by putting other elements into another crystal's structure, and relaxing or resizing it with learned potentials"}, "values": {"filled_shells": {"Ni 3d": {"electrons_per_atom": 8.9, "centre_eV": -1.75, "lower_mark_eV": -2.7, "upper_mark_eV": -0.9}, "Ga 4s": {"electrons_per_atom": 1.2, "centre_eV": -6.15, "lower_mark_eV": -9.3, "upper_mark_eV": -2.4}, "Ga 4p": {"electrons_per_atom": 2.3, "centre_eV": -2.85, "lower_mark_eV": -7.4, "upper_mark_eV": -0.5}}, "states_at_the_fermi_level_per_eV_per_atom": 0.31, "mean_states_per_eV_per_atom_in_ranges_from_the_fermi_level": {"−1.5 to 0 eV": 0.72, "−0.3 to 0 eV": 0.35, "0 to 0.3 eV": 0.33, "0 to 1.5 eV": 0.34}, "shares_at_the_fermi_level_percent": {"Ga 4p": 44, "Ni 3d": 27, "Sr 4d": 17, "Ga 4s": 6, "the rest": 5}, "states_at_the_fermi_level_per_eV_per_atom_of_its_element": {"Sr 4d": 0.27, "Ni 3d": 0.42, "Ga 4s": 0.033, "Ga 4p": 0.23}}, "ground_state": {"method": "r²SCAN", "program": "our DFT code", "energy_above_hull_meV_per_atom": 57, "magnetic_order": "none"}, "notes_on_the_results": {"notes": ["Within 1.5 eV of the Fermi level the density of states, per eV and atom and averaged over about 0.1 eV, is highest (2.14) at the lower end of that range. Within 1.5 eV of the Fermi level it is lowest (0.25) at the upper end of that range."]}, "run_times": {"this_property": ["Our DFT code, r²SCAN single point with density of states, 2 runs (10 atoms, 294 k-points, 1,859-point k-mesh for the density of states): 42 to 46 s each on 16 vCPUs (Intel Xeon).", "Of these, the runs added for the analysis of the shells (methods run: r²SCAN) used 11 vCPU-minutes.", "Of these, the runs added for the analysis of the Fermi level (methods run: r²SCAN) used 12 vCPU-minutes.", "A calculation may also rest on runs that weren't added for it."]}}